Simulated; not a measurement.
{"material": "Fm-3m RbBr(110) on F-43m GaAs(110)", "family": "junctions of semiconductors and insulators", "design": {"substrate": "GaAs", "film": "RbBr", "fit": 1}, "method": "One abrupt interface between two stoichiometric slabs in vacuum, at 0 K, with the film strained to the substrate. Indices are on the axes of each space group's standard setting. Each crystal was relaxed beforehand in r²SCAN+rVV10 in VASP. The learned potential PET-MAD ranked its faces and endings, and with D3 chose the arrangement, and but for magnetic metals and some other magnets set the film's thinning and inner displacements and each slab's far face, which DFT holds as they are. r²SCAN+rVV10 in our DFT code (PAW, 480 eV, dipole correction) relaxed up to 6 Å on each side of the interface, and the same atoms of each slab alone, for up to three pairs of endings. The values are those of the pair with the highest work of separation less the cost of its two cuts, which is the potential's less what the bare slabs gain in DFT. Band edges are those of the unstrained bulk crystals in HSE06, plus any spin–orbit shift from r²SCAN in VASP, lined up by the atoms' potentials in each slab's middle, and followed to the interface along any field there.", "check_against_measurements": {"summary": "The valence offsets were compared with published measurements on 103 pairs, whatever face was measured, and the conduction offsets on 40, many of them derived from measured gaps. They were 0.91 and 0.93 eV off (root mean square). Half of the valence offsets were within 0.38 eV, but 19 missed by over 1 eV, and the worst by 3.9 eV. Sorted afterwards, those with a face that is said to be made neutral by a partly filled plane, or with a warning of a field, did no better than predicting no change, and those with a gap of over 6 eV were about 1.2 eV off. The work and the dipole are unchecked. About a fifth of the library was added after this comparison: most of its magnets, ordered alloys and semimetals, every crystal of over 24 atoms, and those with Pr, Nd or a noble gas.", "properties": {"valence offset": {"bar": "missed, with a mean error in a change of 0.92 eV, against a bar of 0.35 and 1.76 for predicting no change", "least_change_taken_as_resolved": "0.95 eV"}, "conduction offset": {"bar": "missed, with a mean error in a change of 0.70 eV, against a bar of 0.35 and 1.42 for predicting no change", "least_change_taken_as_resolved": "0.95 eV"}}}, "known_limit": "Our DFT code often warns that a k-mesh, which is shifted off Γ, lacks the crystal's symmetry. For 107 bulk crystals with that warning, the HSE06 gaps were within 0.1 eV of VASP's. Its effect on the slabs is untested.", "warnings": ["Nothing tests how far the two crystals would react in time, or whether this interface could be grown. Other faces, endings or oxygen contents can give very different values."], "caution": "Some of these results are doubtful; see the notes after them.", "substrate": {"formula": "GaAs", "space_group": "F-43m", "lattice_lengths_A": [5.65, 5.65, 5.65], "face": "(110)", "cells_in_the_ending": 1, "outer_planes_before_relaxing": "GaAs, GaAs at 2.0 Å", "on_the_relaxed_bare_face": "each element's outermost atom lies at a depth of 0.0 Å for As and 0.7 Å for Ga", "hse06_gap_eV": 1.31, "r2scan_rvv10_gap_without_spin_orbit_coupling_eV": 1.02, "spin_orbit_coupling_included": true, "bare_ionisation_energy_eV": 5.17, "bare_electron_affinity_eV": 3.86}, "film": {"formula": "RbBr", "space_group": "Fm-3m", "lattice_lengths_A": [6.857, 6.857, 6.857], "face": "(110)", "cells_in_the_ending": 1, "outer_planes_before_relaxing": "RbBr, RbBr at 2.4 Å", "on_the_relaxed_bare_face": "each element's outermost atom lies at a depth of 0.0 Å for Br and 0.0 Å for Rb", "note": "The lattice lengths are the unstrained crystal's, and the bare levels the strained film's.", "hse06_gap_eV": 5.36, "r2scan_rvv10_gap_without_spin_orbit_coupling_eV": 4.85, "spin_orbit_coupling_included": true, "bare_ionisation_energy_eV": 6.44, "bare_electron_affinity_eV": 1.08}, "fit": "2 cells of RbBr(110) on 3 of GaAs(110), with [001] along [1-1-2], in 67.7 Å² and 104 atoms; the film is strained by +0.9% and +0.9% in the plane and −0.7% along its normal", "values": {"valence_offset_eV": -3.41, "conduction_offset_eV": 0.64, "work_of_separation_J_per_m2": 0.28, "shortest_distance_across_A": 2.56, "interface_dipole_eV": -2.14, "alignment": "straddling (type I), with the lower conduction edge in GaAs and the higher valence edge in GaAs"}, "standard_errors": {}, "definitions": {"valence_offset_eV": "The film's valence edge less the substrate's.", "conduction_offset_eV": "The film's conduction edge less the substrate's.", "work_of_separation_J_per_m2": "The energy to part the interface into two relaxed slabs, with the film still strained.", "shortest_distance_across_A": "The shortest distance between an atom of the substrate and one of the film.", "interface_dipole_eV": "How far joining raises the film's levels against the substrate's, from where a common vacuum level puts them."}, "search": ["the learned potential PET-MAD, with D3's dispersion, relaxed 32 placings, and has a work of separation of 0.26 J/m² for this one", "GaAs ends, before relaxing and in one cell of its face, in GaAs, GaAs at 2.0 Å", "RbBr ends, before relaxing and in one cell of its face, in RbBr, RbBr at 2.4 Å"], "other_endings": [], "bonding": "shortest distance across 2.56 Å (Br–Ga, the film's atom first); contacts within 1.17 times their covalent radii and 0.7 Å of both atoms' shortest: Br–Ga 3.0 per nm² at 2.56–2.75 Å, Rb–As 3.0 per nm² at 3.16–3.43 Å, Rb–Ga 1.5 per nm² at 3.57 Å", "structure": {"cell_A": [[3.995, 5.65, 0.0], [-7.99, 5.65, 0.0], [0.0, 0.0, 56.0]], "symbols": "Ga As Ga As Ga As Ga As Ga As Ga As Ga As Ga As Ga As Ga As Ga As Ga As Ga As Ga As Ga As Ga As Ga As Ga As Ga As Ga As Ga As Ga As Ga As Ga As Ga As Ga As Ga As Ga As Ga As Ga As Ga As Ga As Ga As Ga As Ga As Ga As Rb Br Rb Br Rb Br Rb Br Rb Br Rb Br Rb Br Rb Br Rb Br Rb Br Rb Br Rb Br Rb Br Rb Br Rb Br Rb Br", "substrate_atoms": 72, "positions_from_the_learned_potential_A": [[-2.0, 8.07, 7.86], [-4.0, 6.88, 7.19], [-4.0, 5.66, 9.34], [-6.0, 4.25, 9.44], [-2.0, 8.46, 11.44], [-4.0, 7.04, 11.41], [-3.99, 5.65, 13.42], [-5.99, 4.24, 13.42], [-2.0, 8.47, 15.42], [-3.99, 7.06, 15.42], [-3.99, 5.65, 17.42], [-5.99, 4.24, 17.42], [-2.0, 8.47, 19.41], [-3.99, 7.06, 19.41], [-3.99, 5.65, 21.41], [-5.99, 4.24, 21.41], [-2.0, 8.47, 23.41], [-3.99, 7.06, 23.41], [-4.0, 5.65, 25.41], [-2.0, 9.87, 25.41], [-2.05, 8.53, 27.47], [-4.0, 7.05, 27.41], [-4.01, 5.4, 29.21], [-2.02, 9.72, 29.59], [-6.0, 8.07, 7.86], [-0.01, 1.23, 7.19], [-0.0, 0.01, 9.34], [1.99, 4.25, 9.44], [-5.99, 8.46, 11.44], [-0.0, 1.39, 11.41], [-7.99, 5.65, 13.42], [2.0, 4.24, 13.42], [2.0, 2.82, 15.42], [0.0, 1.41, 15.42], [0.0, 0.0, 17.42], [2.0, 4.24, 17.42], [2.0, 2.82, 19.41], [0.0, 1.41, 19.41], [-7.99, 5.65, 21.41], [2.0, 4.24, 21.41], [2.0, 2.82, 23.41], [0.0, 1.41, 23.41], [-3.99, 11.29, 25.41], [2.0, 4.23, 25.39], [-5.97, 8.48, 27.4], [0.02, 1.42, 27.4], [-3.98, 11.13, 29.25], [1.97, 4.13, 29.47], [-2.0, 2.42, 7.86], [-0.01, 6.88, 7.19], [-0.0, 5.66, 9.34], [-2.0, 4.25, 9.44], [-2.0, 2.81, 11.44], [-0.0, 7.04, 11.41], [0.0, 5.65, 13.42], [-2.0, 4.24, 13.42], [-2.0, 2.82, 15.42], [0.0, 7.06, 15.42], [0.0, 5.65, 17.42], [-2.0, 4.24, 17.42], [-2.0, 2.82, 19.41], [0.0, 7.06, 19.41], [0.0, 5.65, 21.41], [-2.0, 4.24, 21.41], [-2.0, 2.82, 23.41], [0.0, 7.06, 23.41], [-0.01, 5.63, 25.38], [-2.01, 4.21, 25.42], [-1.98, 2.81, 27.46], [-0.04, 7.1, 27.37], [-0.05, 5.21, 28.85], [-2.01, 4.03, 29.59], [-1.04, 2.86, 48.8], [0.97, 5.68, 48.81], [2.97, 4.28, 46.51], [0.97, 1.45, 46.52], [-1.03, 2.86, 44.06], [0.96, 5.68, 44.06], [2.96, 4.27, 41.65], [0.96, 1.44, 41.65], [-1.03, 2.86, 39.25], [0.96, 5.68, 39.25], [2.96, 4.27, 36.84], [0.96, 1.44, 36.84], [-1.13, 2.8, 34.35], [0.8, 5.65, 34.38], [-5.24, 9.3, 32.51], [0.08, 1.03, 31.66], [-5.03, 5.68, 48.8], [-3.03, 8.51, 48.81], [-1.02, 7.1, 46.51], [-3.03, 4.28, 46.52], [-5.03, 5.68, 44.06], [-3.03, 8.51, 44.06], [-1.03, 7.09, 41.65], [-3.03, 4.27, 41.65], [-5.03, 5.68, 39.25], [-3.03, 8.51, 39.25], [-1.03, 7.09, 36.84], [-3.03, 4.27, 36.84], [-5.08, 5.69, 34.43], [-2.84, 8.52, 34.57], [-0.59, 7.37, 31.66], [-3.8, 6.51, 31.49]], "relaxed_positions_A": [[-2.0, 8.07, 7.86], [-4.0, 6.88, 7.19], [-4.0, 5.66, 9.34], [-6.0, 4.25, 9.44], [-2.0, 8.46, 11.44], [-4.0, 7.04, 11.41], [-3.99, 5.65, 13.42], [-5.99, 4.24, 13.42], [-2.0, 8.47, 15.42], [-3.99, 7.06, 15.42], [-3.99, 5.65, 17.42], [-5.99, 4.24, 17.42], [-2.0, 8.47, 19.41], [-3.99, 7.06, 19.41], [-3.99, 5.65, 21.41], [-5.99, 4.24, 21.41], [-2.0, 8.47, 23.41], [-3.99, 7.06, 23.41], [-4.0, 5.65, 25.41], [-2.0, 9.87, 25.42], [-2.05, 8.54, 27.48], [-3.99, 7.05, 27.41], [-4.01, 5.39, 29.2], [-2.03, 9.74, 29.6], [-6.0, 8.07, 7.86], [-0.01, 1.23, 7.19], [-0.0, 0.01, 9.34], [1.99, 4.25, 9.44], [-5.99, 8.46, 11.44], [-0.0, 1.39, 11.41], [-7.99, 5.65, 13.42], [2.0, 4.24, 13.42], [2.0, 2.82, 15.42], [0.0, 1.41, 15.42], [0.0, 0.0, 17.42], [2.0, 4.24, 17.42], [2.0, 2.82, 19.41], [0.0, 1.41, 19.41], [-7.99, 5.65, 21.41], [2.0, 4.24, 21.41], [2.0, 2.82, 23.41], [0.0, 1.41, 23.41], [-3.99, 11.3, 25.4], [2.0, 4.23, 25.4], [-5.97, 8.48, 27.41], [0.02, 1.42, 27.39], [-3.99, 11.12, 29.22], [1.97, 4.14, 29.47], [-2.0, 2.42, 7.86], [-0.01, 6.88, 7.19], [-0.0, 5.66, 9.34], [-2.0, 4.25, 9.44], [-2.0, 2.81, 11.44], [-0.0, 7.04, 11.41], [0.0, 5.65, 13.42], [-2.0, 4.24, 13.42], [-2.0, 2.82, 15.42], [0.0, 7.06, 15.42], [0.0, 5.65, 17.42], [-2.0, 4.24, 17.42], [-2.0, 2.82, 19.41], [0.0, 7.06, 19.41], [0.0, 5.65, 21.41], [-2.0, 4.24, 21.41], [-2.0, 2.82, 23.41], [0.0, 7.06, 23.41], [-0.01, 5.63, 25.38], [-2.01, 4.21, 25.43], [-1.98, 2.81, 27.46], [-0.04, 7.11, 27.37], [-0.05, 5.21, 28.83], [-2.01, 4.03, 29.59], [-1.03, 2.86, 48.78], [0.97, 5.68, 48.79], [2.97, 4.28, 46.49], [0.97, 1.46, 46.5], [-1.03, 2.86, 44.04], [0.97, 5.68, 44.04], [2.97, 4.27, 41.63], [0.97, 1.45, 41.63], [-1.03, 2.86, 39.23], [0.97, 5.68, 39.23], [2.97, 4.27, 36.82], [0.97, 1.45, 36.82], [-1.12, 2.8, 34.31], [0.81, 5.66, 34.41], [-5.21, 9.32, 32.49], [0.09, 1.06, 31.67], [-5.03, 5.69, 48.78], [-3.02, 8.51, 48.79], [-1.02, 7.1, 46.49], [-3.02, 4.28, 46.5], [-5.02, 5.68, 44.04], [-3.03, 8.51, 44.04], [-1.03, 7.1, 41.63], [-3.03, 4.27, 41.63], [-5.02, 5.68, 39.23], [-3.03, 8.51, 39.23], [-1.03, 7.1, 36.82], [-3.03, 4.27, 36.82], [-5.09, 5.7, 34.39], [-2.86, 8.53, 34.61], [-0.55, 7.39, 31.62], [-3.77, 6.52, 31.49]], "largest_force_eV_per_A": 0.046}, "notes_on_the_results": {"warnings": ["The joined cell has rearranged, moving an atom of Br in RbBr by 2.4 Å, and another search could end elsewhere."]}, "run_times": ["structure search with the learned potential PET-MAD and D3 (104 atoms): 133 s on 16 vCPUs (AMD EPYC).", "r²SCAN+rVV10 potentials and edges of a bulk crystal in our DFT code, 2 runs (2 atoms): 4 to 9 s each on 16 vCPUs (AMD EPYC, Intel Xeon).", "HSE06 band edges of a bulk crystal in our DFT code, 2 runs (2 atoms): 5 to 11 s each on 16 vCPUs (AMD EPYC, Intel Xeon).", "r²SCAN+rVV10 relaxation of a slab in our DFT code, 3 runs (32 to 104 atoms): 18 to 94 s each on 16 vCPUs (AMD EPYC).", "r²SCAN+rVV10 single point of a slab in our DFT code, 3 runs (32 to 104 atoms): 17 to 90 s each on 16 vCPUs (AMD EPYC, Intel Xeon)."]}